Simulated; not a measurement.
{"formula": "V13Mo3", "space_group": "Amm2", "property": "orbital make-up of the electronic states", "method": {"name": "r²SCAN, with Löwdin's projections of the states", "program": "our DFT code", "known_error": "In our tests on 61 crystals, our DFT code and VASP agreed within 0.05 eV on a centre and 1 point on a share nine times in ten, but another choice of orbitals often changes a share by 10 to 60% of itself, and typically moves a centre by 0.1 eV, or by 0.3 for an early metal's d and 0.7 for a metal's p."}, "notes": ["Our DFT code projects the states on free atoms' orbitals, made orthogonal by Löwdin's method, and our own script averages over energy, so counts and shares are approximate.", "A shell's centre is the mean energy of the middle 80% of its filled states, over all its element's atoms, and its marks are the means around their 10% and 90% points. Its count includes its share of the bonds, so a formally empty shell has one too.", "Energies are from the Fermi level, and states are counted down to −17 eV. A shell may have gaps between its marks, so its centre is a mean and needn't be a level. Weight in a distant band can pull a mark far out, and the centre too.", "Densities of states are of both spins, and are converged to about 5%, except beside narrow peaks and in dips. Those at the Fermi level are averaged over about 0.1 eV, so beside a steep edge they take in its tail.", "The rest of the states lies in shells that aren't named, such as most elements' outer s, or in no orbital, as between the atoms. Most metals' empty p shells aren't projected on, so their neighbours' counts and shares take in part of that weight."], "caution": "The crystal's structure or ground state is in some doubt; see the notes after the results.", "structure": {"cell": {"a": 8.579, "b": 6.048, "c": 8.486}, "sites": [["V", "2a", 0, 0, 0.0014], ["V", "2a", 0, 0, 0.4871], ["V", "2b", 0.5, 0, 0], ["V", "4c", 0.2465, 0, 0.2401], ["V", "4d", 0, 0.2513, 0.2442], ["V", "4e", 0.5, 0.2518, 0.2424], ["V", "8f", 0.2494, 0.2511, 0.994], ["Mo", "2b", 0.5, 0, 0.4889], ["Mo", "4c", 0.2469, 0, 0.7459]], "relaxed_in": "r²SCAN", "starting_structure": "a guess, made by putting other elements into another crystal's structure, and relaxing or resizing it with learned potentials"}, "values": {"filled_shells": {"V 3d": {"electrons_per_atom": 3.9, "centre_eV": -1.48, "lower_mark_eV": -3.2, "upper_mark_eV": -0.3}, "Mo 4d": {"electrons_per_atom": 5.5, "centre_eV": -2.19, "lower_mark_eV": -3.6, "upper_mark_eV": -0.7}}, "states_at_the_fermi_level_per_eV_per_atom": 1.22, "mean_states_per_eV_per_atom_in_ranges_from_the_fermi_level": {"−1.5 to 0 eV": 1.54, "−0.3 to 0 eV": 1.34, "0 to 0.3 eV": 1.13, "0 to 1.5 eV": 0.72}, "shares_at_the_fermi_level_percent": {"V 3d": 81, "Mo 4d": 6, "the rest": 12}, "states_at_the_fermi_level_per_eV_per_atom_of_its_element": {"V 3d": 1.22, "Mo 4d": 0.42}}, "ground_state": {"method": "r²SCAN", "program": "our DFT code", "energy_above_hull_meV_per_atom": 9, "magnetic_order": "antiferromagnetic"}, "notes_on_the_results": {"notes": ["Within 1.5 eV of the Fermi level the density of states, per eV and atom and averaged over about 0.1 eV, is highest (1.78) at −0.65 eV. It stays above half of that from −2.08 to +0.33 eV, which reaches beyond those 1.5 eV. Within 1.5 eV of the Fermi level it is lowest (0.43) at +0.80 eV.", "The remaining notes are on the crystal's structure and ground state.", "An estimate puts this formula's other structure higher. It rests on a stored DFT result in our DFT code's r²SCAN+rVV10, shifted by a fit to the scale of our DFT code's r²SCAN. Only the shift depends on a structure that a learned potential relaxed.", "DFT often gives a metal weak moments that the real one lacks, so this one's may not be real."]}, "run_times": {"this_property": ["Our DFT code, r²SCAN single point with density of states (32 atoms, 120 k-points, 704-point k-mesh for the density of states, spin-polarised): 20 min on 16 vCPUs (AMD EPYC)."]}}